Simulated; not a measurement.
{"reaction": "TaH3Cp2 + GeH2 → TaH2(GeH3)Cp2", "what": "Insertion in the gas: GeH2 inserts into the Ta–H bond.", "abbreviations": {"Cp": "cyclopentadienyl, C5H5"}, "about": "One reaction of two uncharged molecules in the gas. The first is a precursor for atomic layer or chemical vapour deposition, a fragment of one or the product of its earlier exchanges, and the other a co-reactant, etchant, by-product or radical that it may meet. Such reactions run where doses overlap, and are only analogues of those on a surface. The reaction was listed by rule, so the same pair may react faster in another way, and its molecules may never have been made. Each is taken as a monomer, though some, such as BH3 and many of Al's, dimerise. Formulas show which atoms are joined, and no multiple bonds.", "method": {"program": "PySCF 2.15.1, in Gaussian basis sets with density fitting. Elements beyond Kr have scalar-relativistic core potentials, and lighter ones no relativity.", "search": "The learned potential OrbMol-v2 searched each molecule's shapes, conformers and spins. It sought the path from random guesses with the bonds half made, and by drawing the free molecules together, and followed each saddle down on both sides. Isomers of one complex are taken to interconvert freely.", "structures": "The lowest few forms of each molecule and the lowest path's saddles were relaxed in ωB97X-D3(BJ), in def2-TZVP with def2-SVP on C and H. So were that path's intermediates, and the reactants' complex and the deepest one where the potential binds them by over 34 kJ/mol, in one whole spin. That functional also gave the harmonic vibrations (by finite differences), the dipoles, the Mayer bond orders and the Hirshfeld charges, whose free atoms are spherical, spin-restricted Hartree–Fock ones.", "energies": "Single points on those structures in def2-TZVPD, with no counterpoise correction. ωB97M-V is the main method, and each molecule has the spin that is lowest in it. Open shells are unrestricted, and so is a singlet saddle, pair's complex or molecule with a partly filled d shell, where ωB97X-D3(BJ) finds that lower. Those states were tested for stability only in that functional, from which the others start. The d⁰ molecules of Cr, Ru and Os were tested too, unless a doubt says otherwise, but are taken as open shells only where all four functionals prefer that by 8 kJ/mol or more, since exact exchange favours it. Other singlet molecules are restricted and untested. r²SCAN has no exact exchange, and usually puts barriers too low. Spin–orbit coupling is left out, but for the levels of free O, OH and halogen atoms, which are from separate first-order PBE0 runs in our DFT code.", "thermal_terms": "Ideal gases at 1 bar, of rigid rotors with unscaled harmonic vibrations, each in one conformer. The entropy of modes under about 100 cm⁻¹ is damped by Grimme's formula. All the methods share these terms.", "rates": "Transition-state theory from the free reactants over each saddle, with Eckart's tunnelling. That is in series with their meeting, as hard spheres 5 Å across, and with the products' parting, by detailed balance with such a meeting (or for a single product, with its falling apart at kT/h). They're forward rates, in the limit of high pressure, with any complex in a steady state. An error of 10 kJ/mol changes one eightfold at 300 °C. The shared entropies' error can be tenfold too, and isn't in the spread."}, "known_errors": ["Against measurements on small molecules, ωB97M-V missed three of our five marks. Its reaction enthalpies are off by 7 kJ/mol on average (8%) in 27 cases with no transition metal, which passed, and by 20 (24%) in 14 with one, which missed. Its 16 rates of abstraction are off threefold on average, which passed. Its 12 other rates are off twentyfold, and their changes between like cases by 106%, which missed. The worst are its only two of transition metals: Ti(NMe2)4 with NH3 is ten million times too slow, for no known reason, and Fe(CO)4 with H2, which changes spin, 20,000 times too fast. Its 20 activation energies are off by 7 kJ/mol (42%), which missed. In that order CCSD(T), which lacks that Ti case, is off by 6%, 16%, elevenfold, eightfold and 21%. Four more cases have no calculated rate. Nearly all the rates are of silanes and germanes, and none is of Mo, W, Ru, Rh or Ir, nor of an exchange between centres, a silylation, an addition to an oxo or a transfer of O.", "In 47 random cases with a rate, most of them small, a separate search from other random starts gave one over ten times higher in 1 (2%), by 300,000 times, and over ten times lower in 2.", "DFT refines only the potential's lowest saddle for a stage, unless that fails. "], "molecules": {"TaH3Cp2": {"spin": "singlet", "reacting_bonds": ["Ta–H 1.77 Å, order 0.92"], "charges_e": ["Ta +0.25"], "dipole_D": 2.84, "symmetry_number": 2}, "GeH2": {"spin": "singlet", "dipole_D": 0.05, "symmetry_number": 2}, "TaH2(GeH3)Cp2": {"spin": "singlet", "reacting_bonds": ["Ta–Ge 2.64 Å, order 0.98", "Ge–H 1.56 Å, order 0.93"], "charges_e": ["Ta +0.25", "Ge +0.07"], "dipole_D": 5.37, "symmetry_number": 1}}, "the_parted_bond_in_the_product": "Ta–H 3.65 Å, order 0.02", "reaction_enthalpy_at_298_K_kJ_mol": {"ωB97M-V": -205.6, "PW6B95-D3(BJ)": -213.6, "PBE0-D3(BJ)": -226.3, "r²SCAN-D4": -223.1, "range": "20.7 kJ/mol, 10% of their mean size", "signs": "agree"}, "of_which_zero_point_kJ_mol": 15.7, "reaction_entropy_at_298_K_J_mol_K": -154.7, "ωB97M-V_reaction_free_energy_at_1_bar_kJ_mol": {"100 °C": -147.3, "200 °C": -131.1, "300 °C": -114.9, "400 °C": -98.7}, "paths": [{"whole_spin": "singlet", "tries": 140, "path": "The lowest found. A lower one may exist.", "stages": [{"saddle_between": "the reactants' complex and the product, by descents in DFT", "imaginary_mode_cm-1": "126i", "enthalpy_over_the_free_reactants_at_298_K_kJ_mol": {"ωB97M-V": -81.1, "PW6B95-D3(BJ)": -95.9, "PBE0-D3(BJ)": -100.0, "r²SCAN-D4": -103.1, "range": "22.0 kJ/mol, 23% of their mean size", "signs": "agree"}, "of_which_zero_point_kJ_mol": 11.5, "entropy_at_298_K_J_mol_K": -157.3, "parting": ["Ta–H 1.88 Å, order 0.50"], "forming": ["Ta–Ge 2.98 Å, order 0.65", "Ge–H 1.72 Å, order 0.45"], "charge_on_the_first_reactants_atoms_e": 0.31, "structure_Å": "Ta 0.00 0.00 0.00; C -1.05 -1.32 -1.74; H -1.99 -0.97 -2.15; C 0.25 -0.97 -2.21; H 0.47 -0.33 -3.07; C 1.20 -1.62 -1.38; H 2.28 -1.55 -1.48; C 0.49 -2.33 -0.38; H 0.93 -2.92 0.42; C -0.90 -2.16 -0.62; H -1.71 -2.58 -0.03; C 0.68 1.73 1.56; H -0.04 2.42 1.98; C 1.04 0.47 2.12; H 0.66 0.06 3.04; C 2.01 -0.12 1.26; H 2.49 -1.08 1.41; C 2.24 0.77 0.17; H 2.93 0.62 -0.66; C 1.42 1.92 0.36; H 1.38 2.79 -0.29; H -0.97 -0.63 1.32; H -0.35 1.26 -1.16; H -1.28 1.27 0.54; Ge -2.88 0.71 0.26; H -3.12 2.22 -0.15; H -3.16 0.89 1.80"}], "lowest_complexes_found": [{"what": "the reactants' complex", "enthalpy_over_the_free_reactants_at_298_K_kJ_mol": {"ωB97M-V": -89.9, "PW6B95-D3(BJ)": -100.4, "PBE0-D3(BJ)": -105.4, "r²SCAN-D4": -104.7, "range": "15.5 kJ/mol, 15% of their mean size", "signs": "agree"}, "entropy_at_298_K_J_mol_K": -157.6, "parting": ["Ta–H 1.84 Å, order 0.58"], "forming": ["Ta–Ge 3.19 Å, order 0.43", "Ge–H 1.81 Å, order 0.37"], "charge_on_the_first_reactants_atoms_e": 0.3}]}], "rates": {"°C": [100, 200, 300, 400], "log10_rate_constant_cm3_per_molecule_and_s": {"ωB97M-V": [-9.5, -9.5, -9.5, -9.4], "PW6B95-D3(BJ)": [-9.5, -9.5, -9.5, -9.4], "PBE0-D3(BJ)": [-9.5, -9.5, -9.5, -9.4], "r²SCAN-D4": [-9.5, -9.5, -9.5, -9.4], "range": [0.0, 0.0, 0.0, 0.0]}, "ωB97M-V_log10_chance_per_collision": [0.0, 0.0, 0.0, 0.0], "ωB97M-V_limited_at_300_°C_by": "the reactants' meeting, so this is only a ceiling, and the need to line up can make the real rate far lower", "ωB97M-V_tunnelling_factor_at_the_highest_saddle": [1.0, 1.0, 1.0, 1.0]}, "doubts": ["A single product has to lose its energy in collisions, so at a reactor's low pressure the rate can be far lower, or the product may fall apart in another way.", "Some of these results are doubtful; see the notes after them."], "notes_on_the_results": {"doubts": ["Its highest saddle lies below the free reactants in electronic energy, where transition-state theory overstates the rate. No barrier was sought on the way into the complex before it."]}, "run_times": ["search over shapes, conformers and spins, with the learned potential OrbMol-v2, 2 runs (3 to 24 atoms): 9 to 188 s each on 4 vCPUs (AMD EPYC, Intel Xeon).", "ωB97X-D3(BJ) relaxations and vibrations, and single points in four functionals, in PySCF (24 atoms): 2,384 s on 8 vCPUs (AMD EPYC).", "ωB97X-D3(BJ) relaxations and vibrations, and single points in four functionals, in PySCF (3 atoms): 19 s on 4 vCPUs (AMD EPYC).", "search over shapes, conformers and spins, with the learned potential OrbMol-v2 (27 atoms): 194 s on 16 vCPUs (AMD EPYC).", "ωB97X-D3(BJ) relaxations and vibrations, and single points in four functionals, in PySCF (27 atoms): 6,124 s on 16 vCPUs (AMD EPYC).", "search for a reaction's path, with the learned potential OrbMol-v2 (27 atoms): 1,081 s on 16 vCPUs (Intel Xeon).", "ωB97X-D3(BJ) saddle search and vibrations, and single points in four functionals, in PySCF (27 atoms): 5,462 s on 16 vCPUs (AMD EPYC).", "ωB97X-D3(BJ) relaxation of a complex, its vibrations, and single points in four functionals, in PySCF (27 atoms): 3,188 s on 16 vCPUs (Intel Xeon)."]}